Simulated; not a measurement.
{"material": "Cmcm SnSe(010) on I4₁/amd ThCl₄(001)", "family": "junctions of semiconductors and insulators", "design": {"substrate": "ThCl4", "film": "SnSe Cmcm", "fit": 1}, "method": "One abrupt interface between two stoichiometric slabs in vacuum, at 0 K, with the film strained to the substrate. Indices are on the axes of each space group's standard setting. Each crystal was relaxed beforehand in r²SCAN+rVV10 in VASP. The learned potential PET-MAD ranked its faces and endings, and with D3 chose the arrangement, and but for magnetic metals and some other magnets set the film's thinning and inner displacements and each slab's far face, which DFT holds as they are. r²SCAN+rVV10 in our DFT code (PAW, 480 eV, dipole correction) relaxed up to 6 Å on each side of the interface, and the same atoms of each slab alone, for up to three pairs of endings. The values are those of the pair with the highest work of separation less the cost of its two cuts, which is the potential's less what the bare slabs gain in DFT. Band edges are those of the unstrained bulk crystals in HSE06, plus any spin–orbit shift from r²SCAN in VASP, lined up by the atoms' potentials in each slab's middle, and followed to the interface along any field there.", "check_against_measurements": {"summary": "The valence offsets were compared with published measurements on 103 pairs, whatever face was measured, and the conduction offsets on 40, many of them derived from measured gaps. They were 0.91 and 0.93 eV off (root mean square). Half of the valence offsets were within 0.38 eV, but 19 missed by over 1 eV, and the worst by 3.9 eV. Sorted afterwards, those with a face that is said to be made neutral by a partly filled plane, or with a warning of a field, did no better than predicting no change, and those with a gap of over 6 eV were about 1.2 eV off. The work and the dipole are unchecked. About a fifth of the library was added after this comparison: most of its magnets, ordered alloys and semimetals, every crystal of over 24 atoms, and those with Pr, Nd or a noble gas.", "properties": {"valence offset": {"bar": "missed, with a mean error in a change of 0.92 eV, against a bar of 0.35 and 1.76 for predicting no change", "least_change_taken_as_resolved": "0.95 eV"}, "conduction offset": {"bar": "missed, with a mean error in a change of 0.70 eV, against a bar of 0.35 and 1.42 for predicting no change", "least_change_taken_as_resolved": "0.95 eV"}}}, "known_limit": "Our DFT code often warns that a k-mesh, which is shifted off Γ, lacks the crystal's symmetry. For 107 bulk crystals with that warning, the HSE06 gaps were within 0.1 eV of VASP's. Its effect on the slabs is untested.", "warnings": ["Nothing tests how far the two crystals would react in time, or whether this interface could be grown. Other faces, endings or oxygen contents can give very different values."], "substrate": {"formula": "ThCl4", "space_group": "I4_1/amd", "lattice_lengths_A": [8.504, 8.504, 7.486], "face": "(001)", "cells_in_the_ending": 1, "outer_planes_before_relaxing": "Cl₂, Th at 0.6 Å, Cl₂ at 1.1 Å, Cl₂ at 1.9 Å", "on_the_relaxed_bare_face": "each element's outermost atom lies at a depth of 0.0 Å for Cl and 0.9 Å for Th", "hse06_gap_eV": 5.08, "r2scan_rvv10_gap_without_spin_orbit_coupling_eV": 4.2, "spin_orbit_coupling_included": true, "bare_ionisation_energy_eV": 8.44, "bare_electron_affinity_eV": 3.36}, "film": {"formula": "SnSe", "space_group": "Cmcm", "lattice_lengths_A": [4.255, 11.738, 4.228], "face": "(010)", "cells_in_the_ending": 1, "outer_planes_before_relaxing": "SnSe, SnSe at 2.8 Å", "on_the_relaxed_bare_face": "each element's outermost atom lies at a depth of 0.0 Å for Sn and 0.3 Å for Se", "note": "The lattice lengths are the unstrained crystal's, and the bare levels the strained film's.", "hse06_gap_eV": 0.49, "r2scan_rvv10_gap_without_spin_orbit_coupling_eV": 0.32, "spin_orbit_coupling_included": true, "bare_ionisation_energy_eV": 4.47, "bare_electron_affinity_eV": 3.98}, "fit": "4 cells of SnSe(010) on 1 of ThCl₄(001), with [100] along [010], in 72.3 Å² and 114 atoms; the film is strained by +0.5% and −0.1% in the plane and +0.1% along its normal", "values": {"valence_offset_eV": 3.35, "conduction_offset_eV": -1.24, "work_of_separation_J_per_m2": 0.32, "shortest_distance_across_A": 3.25, "interface_dipole_eV": -0.62, "alignment": "straddling (type I), with the lower conduction edge in SnSe and the higher valence edge in SnSe"}, "standard_errors": {}, "definitions": {"valence_offset_eV": "The film's valence edge less the substrate's.", "conduction_offset_eV": "The film's conduction edge less the substrate's.", "work_of_separation_J_per_m2": "The energy to part the interface into two relaxed slabs, with the film still strained.", "shortest_distance_across_A": "The shortest distance between an atom of the substrate and one of the film.", "interface_dipole_eV": "How far joining raises the film's levels against the substrate's, from where a common vacuum level puts them."}, "search": ["the learned potential PET-MAD, with D3's dispersion, relaxed 32 placings, and has a work of separation of 0.36 J/m² for this one", "ThCl₄ ends, before relaxing and in one cell of its face, in Cl₂, Th at 0.6 Å, Cl₂ at 1.1 Å, Cl₂ at 1.9 Å", "SnSe ends, before relaxing and in one cell of its face, in SnSe, SnSe at 2.8 Å"], "other_endings": [], "bonding": "shortest distance across 3.25 Å (Se–Th, the film's atom first); contacts within 1.17 times their covalent radii and 0.7 Å of both atoms' shortest: Se–Th 1.4 per nm² at 3.25 Å", "structure": {"cell_A": [[8.504, 0.0, 0.0], [0.0, 8.504, 0.0], [0.0, 0.0, 56.0]], "symbols": "Cl Cl Th Cl Cl Cl Cl Th Cl Cl Cl Cl Th Cl Cl Cl Cl Th Cl Cl Cl Cl Th Cl Cl Cl Cl Th Cl Cl Cl Cl Th Cl Cl Cl Cl Th Cl Cl Cl Cl Th Cl Cl Cl Cl Th Cl Cl Sn Se Se Sn Sn Se Se Sn Sn Se Se Sn Sn Se Se Sn Sn Se Se Sn Sn Se Se Sn Sn Se Se Sn Sn Se Se Sn Sn Se Se Sn Sn Se Se Sn Sn Se Se Sn Sn Se Se Sn Sn Se Se Sn Sn Se Se Sn Sn Se Se Sn Sn Se Se Sn", "substrate_atoms": 50, "positions_from_the_learned_potential_A": [[0.0, 6.86, 7.49], [8.5, 1.63, 7.49], [8.5, 4.25, 8.45], [6.02, 4.25, 7.83], [2.48, 4.26, 7.84], [2.67, 0.0, 9.22], [5.84, 8.49, 9.22], [0.0, 8.5, 9.84], [8.5, 5.9, 10.67], [0.0, 2.59, 10.67], [4.26, 2.68, 11.07], [4.24, 5.82, 11.08], [4.25, 8.5, 11.66], [1.61, 8.5, 12.28], [6.9, 0.0, 12.28], [6.92, 4.25, 12.98], [1.59, 4.25, 12.98], [4.25, 4.25, 13.56], [4.25, 1.59, 14.13], [4.25, 6.92, 14.13], [0.0, 6.92, 14.86], [0.0, 1.59, 14.86], [0.0, 4.25, 15.43], [5.84, 4.25, 16.0], [2.66, 4.25, 16.0], [2.66, 0.0, 16.73], [5.84, 0.0, 16.73], [0.0, 0.0, 17.3], [0.0, 5.84, 17.87], [0.0, 2.66, 17.87], [4.25, 2.66, 18.6], [4.25, 5.84, 18.6], [4.25, 0.0, 19.17], [1.59, 0.0, 19.74], [6.92, 0.0, 19.74], [6.9, 4.26, 20.42], [1.59, 4.25, 20.42], [4.24, 4.25, 21.04], [4.24, 1.59, 21.66], [4.26, 6.92, 21.66], [8.49, 6.9, 22.12], [8.47, 1.6, 22.13], [8.49, 4.25, 22.79], [5.83, 4.25, 23.49], [2.64, 4.27, 23.5], [2.5, 0.01, 24.82], [5.89, 0.04, 24.84], [8.46, 8.5, 24.41], [8.44, 5.85, 25.18], [8.48, 2.66, 25.18], [6.06, 0.05, 48.51], [8.42, 6.45, 48.26], [6.28, 0.07, 45.8], [8.14, 6.43, 45.56], [0.05, 0.21, 42.59], [6.43, 6.59, 42.35], [0.05, 0.21, 39.89], [6.43, 6.59, 39.65], [6.43, 0.21, 36.72], [0.05, 6.59, 36.48], [6.43, 0.21, 34.01], [0.05, 6.59, 33.77], [8.39, 8.28, 30.64], [2.02, 6.5, 30.55], [8.39, 0.12, 27.77], [6.14, 6.37, 27.8], [1.81, 0.05, 48.51], [4.16, 6.45, 48.26], [2.03, 0.07, 45.8], [3.89, 6.43, 45.56], [4.3, 0.21, 42.59], [2.18, 6.59, 42.35], [4.3, 0.21, 39.89], [2.18, 6.59, 39.65], [2.18, 0.21, 36.72], [4.3, 6.59, 36.48], [2.18, 0.21, 34.01], [4.3, 6.59, 33.77], [4.01, 8.44, 30.83], [6.45, 6.32, 30.53], [4.31, 8.45, 28.16], [2.02, 6.21, 27.83], [6.06, 4.3, 48.51], [8.42, 2.2, 48.26], [6.28, 4.32, 45.8], [8.14, 2.18, 45.56], [0.05, 4.46, 42.59], [6.43, 2.34, 42.35], [0.05, 4.46, 39.89], [6.43, 2.34, 39.65], [6.43, 4.46, 36.72], [0.05, 2.34, 36.48], [6.43, 4.46, 34.01], [0.05, 2.34, 33.77], [8.25, 4.17, 30.88], [2.19, 2.05, 30.56], [0.09, 4.19, 28.24], [6.21, 1.98, 27.76], [1.81, 4.3, 48.51], [4.16, 2.2, 48.26], [2.03, 4.32, 45.8], [3.89, 2.18, 45.56], [4.3, 4.46, 42.59], [2.18, 2.34, 42.35], [4.3, 4.46, 39.89], [2.18, 2.34, 39.65], [2.18, 4.46, 36.72], [4.3, 2.34, 36.48], [2.18, 4.46, 34.01], [4.3, 2.34, 33.77], [4.14, 4.04, 30.76], [6.27, 2.23, 30.5], [4.13, 4.37, 28.06], [1.96, 2.15, 27.82]], "relaxed_positions_A": [[0.0, 6.86, 7.49], [8.5, 1.63, 7.49], [8.5, 4.25, 8.45], [6.02, 4.25, 7.83], [2.48, 4.26, 7.84], [2.67, 0.0, 9.22], [5.84, 8.49, 9.22], [0.0, 8.5, 9.84], [8.5, 5.9, 10.67], [0.0, 2.59, 10.67], [4.26, 2.68, 11.07], [4.24, 5.82, 11.08], [4.25, 8.5, 11.66], [1.61, 8.5, 12.28], [6.9, 0.0, 12.28], [6.92, 4.25, 12.98], [1.59, 4.25, 12.98], [4.25, 4.25, 13.56], [4.25, 1.59, 14.13], [4.25, 6.92, 14.13], [0.0, 6.92, 14.86], [0.0, 1.59, 14.86], [0.0, 4.25, 15.43], [5.84, 4.25, 16.0], [2.66, 4.25, 16.0], [2.66, 0.0, 16.73], [5.84, 0.0, 16.73], [0.0, 0.0, 17.3], [0.0, 5.84, 17.87], [0.0, 2.66, 17.87], [4.25, 2.66, 18.6], [4.25, 5.84, 18.6], [4.25, 0.0, 19.17], [1.59, 0.0, 19.74], [6.92, 0.0, 19.74], [6.89, 4.25, 20.42], [1.6, 4.25, 20.42], [4.24, 4.25, 21.07], [4.24, 1.58, 21.64], [4.25, 6.92, 21.64], [8.5, 6.89, 22.15], [8.5, 1.61, 22.15], [8.49, 4.25, 22.82], [5.82, 4.25, 23.49], [2.65, 4.26, 23.5], [2.55, 0.01, 24.74], [5.91, 0.02, 24.73], [8.49, 8.5, 24.49], [8.46, 5.83, 25.18], [8.48, 2.68, 25.18], [6.01, -0.15, 48.46], [8.37, 6.24, 48.22], [6.23, -0.14, 45.76], [8.09, 6.23, 45.51], [0.0, 0.01, 42.55], [6.38, 6.39, 42.31], [0.0, 0.01, 39.84], [6.38, 6.38, 39.6], [6.38, 0.01, 36.67], [0.0, 6.39, 36.43], [6.38, 0.01, 33.97], [0.0, 6.38, 33.73], [8.42, 8.35, 30.61], [2.06, 6.47, 30.54], [8.45, 0.09, 27.74], [6.17, 6.36, 27.83], [1.76, -0.15, 48.46], [4.12, 6.24, 48.22], [1.98, -0.14, 45.76], [3.84, 6.23, 45.51], [4.25, 0.01, 42.55], [2.13, 6.39, 42.31], [4.26, 0.01, 39.84], [2.13, 6.38, 39.6], [2.13, 0.01, 36.67], [4.26, 6.39, 36.43], [2.13, 0.01, 33.97], [4.26, 6.38, 33.73], [4.08, 8.47, 30.82], [6.42, 6.39, 30.53], [4.28, 8.5, 28.14], [2.06, 6.24, 27.84], [6.01, 4.1, 48.46], [8.37, 1.99, 48.22], [6.23, 4.11, 45.76], [8.09, 1.98, 45.51], [0.0, 4.26, 42.55], [6.38, 2.13, 42.31], [0.0, 4.26, 39.84], [6.38, 2.13, 39.6], [6.38, 4.26, 36.67], [0.0, 2.13, 36.43], [6.38, 4.26, 33.97], [0.0, 2.13, 33.73], [8.32, 4.2, 30.88], [2.14, 2.1, 30.54], [0.05, 4.25, 28.24], [6.22, 2.06, 27.8], [1.76, 4.1, 48.46], [4.12, 1.99, 48.22], [1.98, 4.11, 45.76], [3.84, 1.98, 45.51], [4.25, 4.26, 42.55], [2.13, 2.13, 42.31], [4.26, 4.26, 39.84], [2.13, 2.13, 39.6], [2.13, 4.26, 36.67], [4.26, 2.13, 36.43], [2.13, 4.26, 33.97], [4.26, 2.13, 33.73], [4.17, 4.08, 30.8], [6.34, 2.18, 30.51], [4.2, 4.33, 28.12], [2.01, 2.17, 27.83]], "largest_force_eV_per_A": 0.028}, "run_times": ["structure search with the learned potential PET-MAD and D3 (114 atoms): 159 s on 16 vCPUs (AMD EPYC).", "r²SCAN+rVV10 potentials and edges of a bulk crystal in our DFT code, 2 runs (4 to 10 atoms): 5 to 6 s each on 16 vCPUs (AMD EPYC).", "HSE06 band edges of a bulk crystal in our DFT code, 2 runs (4 to 10 atoms): 9 to 11 s each on 16 vCPUs (AMD EPYC).", "r²SCAN+rVV10 relaxation of a slab in our DFT code, 3 runs (50 to 114 atoms): 28 to 195 s each on 16 vCPUs (AMD EPYC).", "r²SCAN+rVV10 single point of a slab in our DFT code, 3 runs (50 to 114 atoms): 42 to 223 s each on 16 vCPUs (AMD EPYC, Intel Xeon)."]}